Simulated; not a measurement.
{"subject": "Diffusion of C along the coincidence interface of Ru(0001) with N-terminated TiN(111)", "series": ["Solutes and the host's own atoms diffusing along the coincidence interface of Ru(0001) with N-terminated TiN(111), in which the moving element changes", "Diffusion of C along interfaces of Ru (hcp), in which the liner or cap changes"], "method": "Plane-wave PAW r²SCAN, at a cutoff of 510 eV, with no spin–orbit coupling, zero-point energy, tunnelling or entropy. The periodic cell has 187 sites and one defect, 10.8 Å from its images. Its size is fixed, as are the atoms at its second interface, 12.3 Å away through the Ru and 8.9 Å on the other side. The perfect crystal's cell has 96 sites, and meshes that are about as dense. A learned potential proposed the defect's forms and the hops between them, some of several atoms at once, from 4.5 Å into the Ru, where heights are negative, to 1.0 Å beyond the interface. The guest wasn't tried on the sites of the TiN or inside that, where it may lie lower. An optimiser of ours then relaxed on r²SCAN's forces the forms that might be lowest, and the forms and saddles of the lowest routes, aiming at 0.03 eV/Å, on 4 k-points and with a Gaussian smearing of 0.25 eV. Those runs had no spin. Hops in which atoms pass from site to site in a ring round the cell were left out. Each relaxed hop was traced from end to end, in steps that move no atom by more than about 1 Å, so a short one may have no points but its ends and its top. No frequencies were calculated. Each energy is a single point on 27 k-points, with a search for lower electronic states, extrapolated from a smearing of 0.15 eV. There the program solves a few k-points and interpolates to the rest, and the search's trials take a coarser mesh. The other methods are such single points on r²SCAN's deciding structures, on 27 k-points, scaled to their own volume of Ru: PBEsol (480 eV, lengths × 0.9954) and RPBE (480 eV, lengths × 1.0116). Lengths, charges and moments are r²SCAN's. A route is a chain of hops that carries C on without end, at least partly along the named direction, and its migration barrier is its highest point over that defect's lowest form. Each activation energy counts from the lowest state in its own cell, so where the interface binds the mover it can have a higher one than the crystal and still carry more. An activation energy adds the cost of forming that defect from the lowest state of C in the same cell, with the host's atoms taken from or given to the perfect crystal. C was made to travel only as an interstitial.", "known_errors": "In random cases without a gap, a second search, twice as hard and on another potential, changed the easiest direction's value by 0.03 eV on average (2% of the mean value), and by over 0.1 eV in 4 of 32, and the other direction's by 0.02 eV on average (1% of the mean value), and by over 0.1 eV in 3 of 32. In tests, mostly of metals' grain boundaries, a new search in a cell of about twice the area changed the easiest direction's value by 0.15 eV on average (8% of the mean value), and by over 0.1 eV in 7 of 12, and the other direction's by 0.13 eV on average (6% of the mean value), and by over 0.1 eV in 3 of 11. One ordered boundary or interface at 0 K isn't a real one, which is more disordered and has many routes.", "lab_check": "This sort missed its lab check, of activation energies along wires' interfaces. Differences between liners or caps were off by 0.39 eV, or 128% of their measured size. Real liners and caps are often amorphous, and ours are crystals.", "clean_interface": {"method": "r²SCAN", "surface_cells_of_wire_and_partner": [16, 13], "angle_between_their_shortest_lattice_vectors_deg": 13.9, "wire_strain_percent": 0, "partner_principal_strains_percent": [0.3, 0.3], "wire_thickness_A": 12.3, "partner_thickness_A": 8.9, "wire_atoms_in_a_full_layer": 16, "wire_atoms_added_at_the_interface": 0, "wires_outer_layers": [{"atoms": 16, "spacing_from_the_partners_first_layer_A": 1.81}], "pairs_across_the_interface": {"Ru-N": {"shortest_A": 2.0, "within_2.6_A": {"pairs_per_nm2": 23.7, "mean_A": 2.21}}, "Ru-Ti": {"shortest_A": 2.84, "within_3.67_A": {"pairs_per_nm2": 36.5, "mean_A": 3.27}}}, "work_of_separation_J_m2": 2.63, "work_of_parting_one_layer_within_the_wire_J_m2": 5.77, "found_by": "learned potentials' searches over translations and the number of the wire's atoms, with the lowest forms relaxed in r²SCAN. The orientation and termination were chosen, and the interface was kept sharp."}, "in_the_perfect_crystal": [{"defect": "C on a site", "searched": {"PET-MAD": {"starts": 5, "forms": 1}, "r²SCAN": {"forms": 1}}, "forms": [{"form": "A", "C": {"neighbours_A": {"Ru": [1.97, 1.97, 1.98, 1.98, 2.21]}, "next_atom_beyond_those_A": 3.15, "Voronoi_volume_A3": 11.5, "from_the_nearest_Ru_site_A": 1.59, "Bader_charge_e": -0.76}, "over_the_lowest_form_eV": {"r²SCAN": 0.0}}], "lowest_form_over_the_lowest_state_of_C_here_eV": {"r²SCAN": 1.9, "PBEsol": 2.12, "RPBE": 1.84}}, {"defect": "C as an interstitial", "searched": {"PET-MAD": {"starts": 23, "forms": 2, "paths": 15}, "r²SCAN": {"forms": 1, "paths": 1, "further_tops_looked_at": 1}}, "forms": [{"form": "A", "C": {"neighbours_A": {"Ru": [2.0, 2.0, 2.0, 2.0, 2.0, 2.0]}, "next_atom_beyond_those_A": 3.34, "Voronoi_volume_A3": 8.0, "Bader_charge_e": -0.9}, "over_the_lowest_form_eV": {"r²SCAN": 0.0}}], "lowest_form_over_the_lowest_state_of_C_here_eV": {"r²SCAN": 0.0, "PBEsol": 0.0, "RPBE": 0.0}, "main_hops": [{"hop": 1, "between_forms": ["A", "A"], "atoms_that_move_A": [["C", 2.13]], "C_at_the_top": {"neighbours_A": {"Ru": [1.83, 1.83, 1.83]}, "next_atom_beyond_those_A": 2.65, "Voronoi_volume_A3": 9.3, "Bader_charge_e": -0.63}, "top_over_its_two_ends_eV": {"r²SCAN": [1.46, 1.46]}, "top_over_the_lowest_form_eV": {"r²SCAN": 1.46}}], "lowest_route_in_any_direction": {"hops_in_a_repeat": 2, "repeat_A": 4.26, "highest_hop": 1, "migration_barrier_eV": {"r²SCAN": 1.46, "PBEsol": 1.58, "RPBE": 1.39}}}], "at_the_interface": [{"defect": "C on a site", "searched": {"PET-MAD": {"starts": 28, "forms": 16}, "r²SCAN": {"forms": 1}}, "forms": [{"form": "A", "C": {"height_A": -1.73, "neighbours_A": {"Ru": [1.95, 1.98, 1.98, 2.01, 2.09]}, "next_atom_beyond_those_A": 2.96, "Voronoi_volume_A3": 10.8, "from_the_nearest_Ru_site_A": 1.66, "Bader_charge_e": -0.77}, "over_the_lowest_form_eV": {"r²SCAN": 0.0}}], "lowest_form_over_the_lowest_state_of_C_here_eV": {"r²SCAN": 0.09, "PBEsol": 0.41, "RPBE": 0.01}}, {"defect": "C as an interstitial", "searched": {"PET-MAD": {"starts": 168, "forms": 48, "paths": 254}, "r²SCAN": {"forms": 5, "paths": 5, "further_tops_looked_at": 11}}, "forms": [{"form": "A", "C": {"height_A": -1.71, "neighbours_A": {"Ru": [1.95, 1.96, 2.0, 2.02, 2.07, 2.12]}, "next_atom_beyond_those_A": 2.92, "Voronoi_volume_A3": 8.3, "Bader_charge_e": -0.85}, "over_the_lowest_form_eV": {"r²SCAN": 0.0}}, {"form": "B", "C": {"height_A": -1.74, "neighbours_A": {"Ru": [1.96, 1.97, 1.98, 2.01, 2.05, 2.12]}, "next_atom_beyond_those_A": 2.75, "Voronoi_volume_A3": 8.1, "Bader_charge_e": -0.87}, "over_the_lowest_form_eV": {"r²SCAN": 0.11}}, {"form": "C", "C": {"height_A": -1.97, "neighbours_A": {"Ru": [1.92, 1.94, 1.94, 1.95]}, "next_atom_beyond_those_A": 2.87, "Voronoi_volume_A3": 10.1, "Bader_charge_e": -0.67}, "atoms_between_sites": ["C", "Ru"], "host_atoms_well_off_their_sites": 1, "over_the_lowest_form_eV": {"r²SCAN": 0.18}}, {"form": "D", "C": {"height_A": -1.76, "neighbours_A": {"Ru": [1.95, 1.98, 1.98, 2.03, 2.05, 2.07]}, "next_atom_beyond_those_A": 2.84, "Voronoi_volume_A3": 8.1, "Bader_charge_e": -0.88}, "over_the_lowest_form_eV": {"r²SCAN": 0.19}}], "lowest_form_over_the_lowest_state_of_C_here_eV": {"r²SCAN": 0.0, "PBEsol": 0.0, "RPBE": 0.0}, "main_hops": [{"hop": 1, "between_forms": ["C", "D"], "atoms_that_move_A": [["C", 1.62]], "C_at_the_top": {"height_A": -1.83, "neighbours_A": {"Ru": [1.9, 1.92, 1.92]}, "next_atom_beyond_those_A": 2.28, "Voronoi_volume_A3": 9.5, "Bader_charge_e": -0.74}, "top_over_its_two_ends_eV": {"r²SCAN": [0.47, 0.46]}, "top_over_the_lowest_form_eV": {"r²SCAN": 0.65}}, {"hop": 2, "between_forms": ["C", "A"], "atoms_that_move_A": [["C", 1.56]], "C_at_the_top": {"height_A": -1.8, "neighbours_A": {"Ru": [1.9, 1.92, 1.94]}, "next_atom_beyond_those_A": 2.29, "Voronoi_volume_A3": 9.7, "Bader_charge_e": -0.73}, "top_over_its_two_ends_eV": {"r²SCAN": [0.51, 0.68]}, "top_over_the_lowest_form_eV": {"r²SCAN": 0.68}}, {"hop": 3, "between_forms": ["B", "B"], "atoms_that_move_A": [["C", 2.59]], "C_at_the_top": {"height_A": -2.01, "neighbours_A": {"Ru": [1.85, 1.88, 1.88]}, "next_atom_beyond_those_A": 2.25, "Voronoi_volume_A3": 9.3, "Bader_charge_e": -0.7}, "top_over_its_two_ends_eV": {"r²SCAN": [1.13, 1.13]}, "top_over_the_lowest_form_eV": {"r²SCAN": 1.23}}, {"hop": 4, "between_forms": ["B", "D"], "atoms_that_move_A": [["C", 2.66]], "C_at_the_top": {"height_A": -1.42, "neighbours_A": {"Ru": [1.87, 1.87, 1.88, 2.12]}, "next_atom_beyond_those_A": 2.66, "Voronoi_volume_A3": 9.5, "Bader_charge_e": -0.64}, "top_over_its_two_ends_eV": {"r²SCAN": [1.18, 1.09]}, "top_over_the_lowest_form_eV": {"r²SCAN": 1.28}}], "lowest_route_along_[2-1-10]": {"hops_in_a_repeat": 7, "repeat_A": {"[2-1-10]": 5.41, "[01-10]": 9.37}, "highest_hop": 4, "migration_barrier_eV": {"r²SCAN": 1.28, "PBEsol": 1.39, "RPBE": 1.24}}, "lowest_route_along_[01-10]": {"hops_in_a_repeat": 7, "repeat_A": {"[2-1-10]": 5.41, "[01-10]": 9.37}, "highest_hop": 4, "migration_barrier_eV": {"r²SCAN": 1.28, "PBEsol": 1.39, "RPBE": 1.24}}}], "result": {"in the perfect crystal": {"carried_in_r²SCAN_by": "C as an interstitial", "activation_energy_eV": {"r²SCAN": 1.46, "PBEsol": 1.58, "RPBE": 1.39}}, "along [2-1-10]": {"carried_in_r²SCAN_by": "C as an interstitial", "activation_energy_eV": {"r²SCAN": 1.28, "PBEsol": 1.39, "RPBE": 1.24}}, "along [01-10]": {"carried_in_r²SCAN_by": "C as an interstitial", "activation_energy_eV": {"r²SCAN": 1.28, "PBEsol": 1.39, "RPBE": 1.24}}, "segregation_energy_eV_negative_if_bound": {"r²SCAN": -0.33, "PBEsol": -0.41, "RPBE": -0.28}, "easiest_top_over_the_lowest_state_in_the_perfect_crystal_eV": {"r²SCAN": 0.95, "PBEsol": 0.98, "RPBE": 0.95}, "easiest_direction_less_the_perfect_crystal_eV": {"r²SCAN": -0.17, "PBEsol": -0.19, "RPBE": -0.16}, "agreement": "The methods agree on the sign. In r²SCAN, PBEsol and RPBE the activation energy is lower along the interface. They span 0.03 eV, or 16% of the largest.", "with_the_segregation_energy_counted": {"about": "That difference plus the segregation energy is the change in the activation energy of the flux of C, while it's dilute and in equilibrium with the perfect crystal. A strongly bound one soon fills its sites, and then gains less.", "easiest_direction_less_the_perfect_crystal_eV": {"r²SCAN": -0.5, "PBEsol": -0.6, "RPBE": -0.44}, "agreement": "The methods agree on the sign. In r²SCAN, PBEsol and RPBE that flux has a lower activation energy along the interface. They span 0.16 eV, or 27% of the largest."}, "log10_rates": {"about": "The common logarithm of (kT/h) exp(−E/kT), per second, with that activation energy as E. The prefactor is assumed, and entropies and correlation are left out, so it may be off by a few powers of ten.", "at_100_C": {"easiest direction": {"r²SCAN": -4.4, "PBEsol": -5.9, "RPBE": -3.9, "spread": 2.0}, "perfect crystal": {"r²SCAN": -6.8, "PBEsol": -8.4, "RPBE": -5.9, "spread": 2.5}}, "at_400_C": {"easiest direction": {"r²SCAN": 3.6, "PBEsol": 2.7, "RPBE": 3.9, "spread": 1.2}, "perfect crystal": {"r²SCAN": 2.2, "PBEsol": 1.3, "RPBE": 2.7, "spread": 1.4}}}}, "structures": {"of": "C as an interstitial, at the interface, relaxed in r²SCAN", "cell_A": [[10.8172, 0.0, 0.0], [-5.4086, 9.368, 0.0], [0.0, 0.0, 21.232]], "interface_at_z_A": 10.62, "symbols": "Ru Ru Ru Ru Ru Ru Ru Ru Ru Ru Ru Ru Ru Ru Ru Ru Ti Ti Ti Ti Ti Ti Ti Ti Ti Ti Ti Ti Ti N N N N N N N N N N N N N Ru Ru Ru Ru Ru Ru Ru Ru Ru Ru Ru Ru Ru Ru Ru Ru Ru Ru Ru Ru Ru Ru Ru Ru Ru Ru Ru Ru Ru Ru Ru Ru Ru Ru Ru Ru Ru Ru Ru Ru Ru Ru Ru Ru Ru Ru Ru Ru Ru Ru Ru Ru Ru Ru Ru Ru Ru Ru Ru Ru Ru Ru Ru Ru Ru Ru Ru Ru Ru Ru Ru Ru Ru Ru Ru Ru Ru Ru Ru Ru N N N N N N N N N N N N N Ti Ti Ti Ti Ti Ti Ti Ti Ti Ti Ti Ti Ti N N N N N N N N N N N N N Ti Ti Ti Ti Ti Ti Ti Ti Ti Ti Ti Ti Ti N N N N N N N N N N N N N C", "lowest_form_A": [[-4.25, 8.99, 20.37], [-0.08, 2.08, 20.37], [-1.44, 4.42, 20.41], [-2.9, 6.71, 20.42], [-1.46, 8.97, 20.31], [2.67, 1.92, 20.37], [1.29, 4.35, 20.31], [-0.12, 6.71, 20.39], [1.29, 9.0, 20.39], [5.38, 1.93, 20.41], [3.97, 4.24, 20.42], [2.57, 6.64, 20.39], [3.92, 9.04, 20.31], [8.09, 2.05, 20.42], [6.66, 4.33, 20.43], [5.22, 6.63, 20.41], [7.05, 2.64, 17.57], [9.14, 0.45, 17.53], [-0.86, 3.33, 17.61], [5.87, 7.68, 17.61], [1.25, 1.21, 17.66], [2.05, 4.12, 17.53], [-2.89, 5.52, 17.57], [-2.04, 8.42, 17.53], [4.15, 1.97, 17.61], [5.0, 4.84, 17.57], [-0.01, 6.27, 17.53], [0.85, 9.13, 17.53], [2.9, 6.96, 17.53], [8.69, 2.13, 18.5], [5.36, 9.35, 18.65], [0.83, 2.95, 18.65], [-3.27, 7.19, 18.5], [2.96, 0.7, 18.65], [3.74, 3.67, 18.5], [-1.24, 5.04, 18.5], [-0.4, 7.94, 18.65], [5.81, 1.44, 18.5], [6.66, 4.33, 18.43], [1.65, 5.78, 18.65], [2.5, 8.64, 18.65], [4.58, 6.51, 18.5], [-0.1, 0.44, 1.21], [-1.44, 2.78, 1.24], [-2.81, 5.12, 1.25], [-4.17, 7.47, 1.24], [2.6, 0.42, 1.21], [1.26, 2.77, 1.21], [-0.09, 5.11, 1.22], [-1.46, 7.46, 1.21], [5.3, 0.42, 1.22], [3.95, 2.76, 1.24], [2.6, 5.11, 1.21], [1.25, 7.46, 1.21], [8.02, 0.44, 1.21], [6.67, 2.78, 1.25], [5.31, 5.11, 1.25], [3.95, 7.48, 1.22], [3.96, 9.03, 3.34], [8.02, 2.01, 3.36], [6.66, 4.34, 3.37], [5.3, 6.68, 3.36], [-4.16, 9.02, 3.35], [-0.09, 2.0, 3.35], [-1.45, 4.35, 3.36], [-2.81, 6.68, 3.35], [-1.45, 9.02, 3.34], [2.61, 2.0, 3.35], [1.26, 4.34, 3.34], [-0.1, 6.69, 3.34], [1.26, 9.03, 3.34], [5.32, 1.99, 3.35], [3.96, 4.34, 3.35], [2.61, 6.68, 3.34], [8.02, 0.44, 5.48], [6.65, 2.79, 5.5], [5.31, 5.14, 5.46], [3.97, 7.48, 5.52], [-0.09, 0.44, 5.49], [-1.44, 2.78, 5.49], [-2.8, 5.14, 5.49], [-4.15, 7.48, 5.49], [2.61, 0.45, 5.48], [1.25, 2.79, 5.49], [-0.08, 5.14, 5.48], [-1.44, 7.48, 5.5], [5.31, 0.45, 5.5], [3.96, 2.8, 5.49], [2.61, 5.13, 5.51], [1.25, 7.48, 5.51], [3.96, 9.06, 7.62], [8.01, 1.97, 7.6], [6.62, 4.39, 7.64], [5.33, 6.68, 7.66], [-4.14, 9.04, 7.6], [-0.08, 2.0, 7.6], [-1.4, 4.39, 7.64], [-2.8, 6.69, 7.62], [-1.45, 9.04, 7.6], [2.61, 2.02, 7.6], [1.25, 4.36, 7.62], [-0.08, 6.68, 7.65], [1.26, 9.05, 7.64], [5.3, 2.02, 7.64], [4.0, 4.37, 7.63], [2.61, 6.71, 7.63], [8.01, 0.36, 9.71], [6.49, 2.73, 9.93], [5.27, 5.24, 9.84], [3.99, 7.48, 9.7], [-0.06, 0.39, 9.65], [-1.41, 2.66, 9.83], [-2.72, 5.24, 10.04], [-4.05, 7.51, 9.67], [2.64, 0.5, 9.65], [1.21, 2.78, 9.65], [-0.02, 5.15, 9.77], [-1.38, 7.52, 9.68], [5.29, 0.49, 9.68], [3.89, 2.89, 9.67], [2.58, 5.18, 9.66], [1.26, 7.49, 9.7], [-3.36, 7.21, 11.57], [-1.23, 5.05, 11.49], [-0.4, 7.92, 11.49], [0.84, 2.89, 11.63], [1.63, 5.76, 11.45], [2.49, 8.61, 11.46], [2.91, 0.67, 11.63], [3.73, 3.55, 11.59], [4.54, 6.47, 11.48], [10.78, 0.01, 11.63], [5.85, 1.41, 11.49], [6.62, 4.34, 11.4], [8.77, 2.13, 11.63], [6.19, 5.99, 12.54], [8.34, 3.84, 12.56], [-1.68, 6.75, 12.53], [-0.39, 1.69, 12.56], [0.42, 4.58, 12.58], [1.24, 7.44, 12.58], [-3.78, 8.87, 12.5], [2.5, 2.36, 12.5], [3.29, 5.24, 12.52], [4.13, 8.14, 12.56], [4.59, 0.21, 12.55], [5.41, 3.07, 12.53], [7.53, 0.92, 12.57], [-2.92, 5.52, 13.82], [-0.84, 3.36, 13.86], [-0.01, 6.24, 13.83], [1.25, 1.19, 13.9], [2.07, 4.08, 13.86], [2.91, 6.95, 13.82], [-2.08, 8.41, 13.86], [4.16, 1.92, 13.86], [4.99, 4.8, 13.82], [5.82, 7.67, 13.85], [0.83, 9.12, 13.83], [7.06, 2.64, 13.83], [9.15, 0.46, 13.87], [6.65, 4.32, 15.02], [8.73, 2.15, 15.06], [-1.24, 5.05, 15.05], [5.4, 9.35, 15.08], [0.82, 2.88, 15.08], [1.67, 5.79, 15.04], [-3.32, 7.2, 15.04], [2.91, 0.72, 15.08], [3.74, 3.61, 15.04], [4.55, 6.5, 15.04], [-0.4, 7.9, 15.04], [5.82, 1.42, 15.04], [2.47, 8.63, 15.05], [8.32, 3.84, 16.22], [-0.4, 1.68, 16.29], [0.42, 4.57, 16.26], [-3.75, 8.9, 16.29], [2.49, 2.39, 16.29], [3.32, 5.28, 16.24], [-1.66, 6.73, 16.24], [4.58, 0.24, 16.26], [5.4, 3.12, 16.22], [6.24, 6.01, 16.22], [1.25, 7.44, 16.27], [7.49, 0.95, 16.25], [4.16, 8.16, 16.26], [7.98, 3.64, 8.91]], "top_of_the_easiest_route_A": [[-4.25, 8.99, 20.37], [-0.08, 2.08, 20.37], [-1.44, 4.42, 20.41], [-2.9, 6.71, 20.42], [-1.46, 8.97, 20.31], [2.67, 1.92, 20.37], [1.29, 4.35, 20.31], [-0.12, 6.71, 20.39], [1.29, 9.0, 20.39], [5.38, 1.93, 20.41], [3.97, 4.24, 20.42], [2.57, 6.64, 20.39], [3.92, 9.04, 20.31], [8.09, 2.05, 20.42], [6.66, 4.33, 20.43], [5.22, 6.63, 20.41], [7.05, 2.64, 17.57], [9.14, 0.45, 17.53], [-0.86, 3.33, 17.61], [5.87, 7.68, 17.61], [1.25, 1.21, 17.66], [2.05, 4.12, 17.53], [-2.89, 5.52, 17.57], [-2.04, 8.42, 17.53], [4.15, 1.97, 17.61], [5.0, 4.84, 17.57], [-0.01, 6.27, 17.53], [0.85, 9.13, 17.53], [2.9, 6.96, 17.53], [8.69, 2.13, 18.5], [5.36, 9.35, 18.65], [0.83, 2.95, 18.65], [-3.27, 7.19, 18.5], [2.96, 0.7, 18.65], [3.74, 3.67, 18.5], [-1.24, 5.04, 18.5], [-0.4, 7.94, 18.65], [5.81, 1.44, 18.5], [6.66, 4.33, 18.43], [1.65, 5.78, 18.65], [2.5, 8.64, 18.65], [4.58, 6.51, 18.5], [-0.11, 0.44, 1.2], [-1.44, 2.78, 1.23], [-2.82, 5.12, 1.25], [-4.18, 7.47, 1.24], [2.59, 0.42, 1.21], [1.26, 2.77, 1.2], [-0.09, 5.11, 1.21], [-1.47, 7.46, 1.21], [5.29, 0.42, 1.22], [3.94, 2.75, 1.24], [2.6, 5.11, 1.21], [1.24, 7.46, 1.2], [8.01, 0.44, 1.2], [6.66, 2.78, 1.25], [5.3, 5.11, 1.24], [3.95, 7.47, 1.22], [3.94, 9.03, 3.33], [8.0, 2.0, 3.34], [6.65, 4.34, 3.36], [5.29, 6.67, 3.36], [-4.18, 9.01, 3.37], [-0.11, 2.0, 3.35], [-1.47, 4.35, 3.35], [-2.82, 6.68, 3.35], [-1.47, 9.01, 3.34], [2.6, 1.99, 3.37], [1.24, 4.33, 3.33], [-0.13, 6.67, 3.32], [1.24, 9.03, 3.32], [5.3, 1.99, 3.35], [3.95, 4.33, 3.36], [2.59, 6.68, 3.33], [7.99, 0.43, 5.5], [6.64, 2.78, 5.5], [5.3, 5.12, 5.5], [3.96, 7.48, 5.48], [-0.12, 0.43, 5.49], [-1.47, 2.77, 5.48], [-2.83, 5.11, 5.5], [-4.17, 7.45, 5.5], [2.6, 0.44, 5.5], [1.23, 2.78, 5.49], [-0.12, 5.11, 5.5], [-1.47, 7.45, 5.5], [5.29, 0.44, 5.51], [3.94, 2.78, 5.5], [2.58, 5.09, 5.46], [1.18, 7.49, 5.39], [3.96, 9.02, 7.61], [7.97, 2.0, 7.62], [6.63, 4.34, 7.68], [5.28, 6.7, 7.67], [-4.15, 9.02, 7.59], [-0.12, 1.99, 7.58], [-1.49, 4.32, 7.62], [-2.82, 6.65, 7.63], [-1.46, 9.0, 7.61], [2.6, 1.99, 7.6], [1.26, 4.32, 7.6], [-0.1, 6.66, 7.62], [1.24, 9.0, 7.62], [5.31, 1.99, 7.64], [3.94, 4.35, 7.66], [2.56, 6.68, 7.42], [7.98, 0.4, 9.68], [6.58, 2.72, 9.79], [5.33, 5.2, 9.81], [4.19, 7.67, 10.1], [-0.01, 0.44, 9.63], [-1.5, 2.67, 9.67], [-2.75, 5.05, 9.79], [-4.02, 7.48, 9.69], [2.64, 0.47, 9.65], [1.17, 2.73, 9.64], [-0.18, 5.05, 9.67], [-1.38, 7.45, 9.67], [5.32, 0.43, 9.7], [3.92, 2.78, 9.68], [2.53, 4.9, 10.06], [1.25, 7.43, 9.7], [-3.33, 7.23, 11.59], [-1.22, 5.08, 11.48], [-0.36, 7.93, 11.45], [0.87, 2.9, 11.63], [1.69, 5.79, 11.64], [2.57, 8.61, 11.47], [2.92, 0.69, 11.62], [3.67, 3.64, 11.53], [4.58, 6.45, 11.64], [10.77, -0.03, 11.6], [5.87, 1.42, 11.47], [6.67, 4.32, 11.31], [8.8, 2.15, 11.57], [6.25, 6.0, 12.52], [8.36, 3.85, 12.48], [-1.65, 6.76, 12.53], [-0.38, 1.69, 12.52], [0.42, 4.58, 12.57], [1.27, 7.45, 12.59], [-3.76, 8.89, 12.5], [2.52, 2.36, 12.53], [3.34, 5.28, 12.67], [4.16, 8.17, 12.72], [4.62, 0.22, 12.54], [5.42, 3.1, 12.47], [7.54, 0.94, 12.53], [-2.89, 5.51, 13.82], [-0.83, 3.36, 13.85], [0.0, 6.25, 13.85], [1.26, 1.2, 13.89], [2.07, 4.08, 13.89], [2.92, 6.97, 13.9], [-2.06, 8.42, 13.85], [4.18, 1.94, 13.83], [5.03, 4.8, 13.85], [5.86, 7.69, 13.88], [0.85, 9.14, 13.83], [7.08, 2.65, 13.8], [9.17, 0.49, 13.88], [6.67, 4.32, 15.0], [8.74, 2.15, 15.04], [-1.23, 5.05, 15.04], [5.44, 9.38, 15.1], [0.84, 2.9, 15.08], [1.68, 5.8, 15.07], [-3.31, 7.22, 15.04], [2.93, 0.73, 15.06], [3.75, 3.6, 15.06], [4.59, 6.5, 15.09], [-0.39, 7.92, 15.04], [5.83, 1.44, 15.02], [2.48, 8.65, 15.07], [8.33, 3.85, 16.21], [-0.4, 1.69, 16.29], [0.42, 4.57, 16.26], [-3.74, 8.91, 16.29], [2.5, 2.39, 16.29], [3.33, 5.28, 16.26], [-1.65, 6.74, 16.24], [4.58, 0.24, 16.25], [5.42, 3.12, 16.22], [6.26, 6.01, 16.23], [1.25, 7.46, 16.28], [7.5, 0.97, 16.24], [4.17, 8.17, 16.27], [3.08, 6.47, 9.2]]}, "run_times": ["search for forms and paths on the learned potential PET-MAD, 12 runs (96 to 188 atoms): 2 to 1,078 s each on 8 vCPUs (AMD EPYC, Intel Xeon).", "search for forms and paths on the learned potential PET-MAD (188 atoms): 2,758 s on 16 vCPUs (Intel Xeon).", "r²SCAN relaxations of forms, paths and saddles in the DFT code, 17 runs (187 to 188 atoms): 250 to 5,807 s each on 16 vCPUs (AMD EPYC, Intel Xeon).", "r²SCAN single point, with a search for lower electronic states, in the DFT code, 9 runs (187 to 188 atoms): 50 to 57 s each on one H100.", "PBEsol stresses of the perfect crystal, for its lattice, in the DFT code (2 atoms): 13 s on 16 vCPUs (AMD EPYC).", "PBEsol single point, with a search for lower electronic states, in the DFT code, 4 runs (187 to 188 atoms): 30 to 39 s each on one H100.", "RPBE stresses of the perfect crystal, for its lattice, in the DFT code (2 atoms): 13 s on 16 vCPUs (AMD EPYC).", "RPBE single point, with a search for lower electronic states, in the DFT code, 4 runs (187 to 188 atoms): 32 to 34 s each on one H100.", "r²SCAN single point, with a search for lower electronic states, in the DFT code (187 atoms): 47 s on one H200.", "PBEsol single point, with a search for lower electronic states, in the DFT code (187 atoms): 29 s on one H200.", "RPBE single point, with a search for lower electronic states, in the DFT code (187 atoms): 29 s on one H200.", "r²SCAN relaxations of forms, paths and saddles in the DFT code, 3 runs (96 to 97 atoms): 248 to 505 s each on 8 vCPUs (AMD EPYC, Intel Xeon).", "r²SCAN single point, with a search for lower electronic states, in the DFT code, 4 runs (96 to 97 atoms): 584 to 2,350 s each on 8 vCPUs (AMD EPYC, Intel Xeon).", "PBEsol single point, with a search for lower electronic states, in the DFT code, 4 runs (96 to 97 atoms): 355 to 608 s each on 8 vCPUs (AMD EPYC).", "RPBE single point, with a search for lower electronic states, in the DFT code, 4 runs (96 to 97 atoms): 338 to 861 s each on 8 vCPUs (AMD EPYC, Intel Xeon)."]}